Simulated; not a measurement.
{"formula": "LaEu3Al8", "space_group": "R3m", "property": "orbital make-up of the electronic states", "method": {"name": "r²SCAN, with Löwdin's projections of the states", "program": "our DFT code", "known_error": "In our tests on 61 crystals, our DFT code and VASP agreed within 0.05 eV on a centre and 1 point on a share nine times in ten, but another choice of orbitals often changes a share by 10 to 60% of itself, and typically moves a centre by 0.1 eV, or by 0.3 for an early metal's d and 0.7 for a metal's p."}, "notes": ["Our DFT code projects the states on free atoms' orbitals, made orthogonal by Löwdin's method, and our own script averages over energy, so counts and shares are approximate.", "A shell's centre is the mean energy of the middle 80% of its filled states, over all its element's atoms, and its marks are the means around their 10% and 90% points. Its count includes its share of the bonds, so a formally empty shell has one too.", "Energies are from the Fermi level, and states are counted down to −12 eV, or −17 for La 5d, Eu 5d and Al 3p. A shell may have gaps between its marks, so its centre is a mean and needn't be a level. Weight in a distant band can pull a mark far out, and the centre too.", "Densities of states are of both spins, and are converged to about 5%, except beside narrow peaks and in dips. Those at the Fermi level are averaged over about 0.1 eV, so beside a steep edge they take in its tail.", "The rest of the states lies in shells that aren't named, such as most elements' outer s, or in no orbital, as between the atoms. Most metals' empty p shells aren't projected on, so their neighbours' counts and shares take in part of that weight.", "The d shells of La and Eu are wide enough to take in part of the neighbours' states, so their weight in the filled states and at the Fermi level can be too high.", "The f shell of La is empty in the free atom, so its count is mixed in from other states, and its weight in the filled states and at the Fermi level depends much on the projection.", "These states are calculated without spin–orbit coupling, which would split Eu 4f.", "The remaining notes are on the crystal's structure and ground state.", "r²SCAN puts Eu's filled 4f levels too high, which narrows the gap of a compound of divalent Eu or closes it, and its volume can be 5% too small.", "r²SCAN can choose the wrong magnetic order in a metal."], "caution": "The crystal's structure or ground state is in some doubt; see the notes after the results.", "values": {"filled_shells": {"La 5d": {"electrons_per_atom": 2.4, "centre_eV": -2.01, "lower_mark_eV": -5.2, "upper_mark_eV": -0.3}, "La 4f": {"electrons_per_atom": 0.2, "centre_eV": -1.18, "lower_mark_eV": -3.6, "upper_mark_eV": -0.2}, "Eu 5d": {"electrons_per_atom": 1.9, "centre_eV": -2.33, "lower_mark_eV": -6.4, "upper_mark_eV": -0.3}, "Eu 4f": {"electrons_per_atom": 6.8, "centre_eV": -0.42, "lower_mark_eV": -0.6, "upper_mark_eV": -0.3}, "Al 3p": {"electrons_per_atom": 2.1, "centre_eV": -2.81, "lower_mark_eV": -6.8, "upper_mark_eV": -0.6}}, "states_at_the_fermi_level_per_eV_per_atom": 0.52, "mean_states_per_eV_per_atom_in_ranges_from_the_fermi_level": {"−1.5 to 0 eV": 1.6, "−0.3 to 0 eV": 1.08, "0 to 0.3 eV": 0.5, "0 to 1.5 eV": 0.47}, "shares_at_the_fermi_level_percent": {"Al 3p": 30, "Eu 4f": 25, "Eu 5d": 24, "La 5d": 9, "La 4f": 1, "the rest": 10}, "states_at_the_fermi_level_per_eV_per_atom_of_its_element": {"La 5d": 0.58, "La 4f": 0.059, "Eu 5d": 0.5, "Eu 4f": 0.52, "Al 3p": 0.24}}, "structure": {"cell": {"a": 5.701, "c": 27.912}, "sites": [["La", "3a", 0, 0, 0], ["Eu", "3a", 0, 0, 0.1254], ["Eu", "3a", 0, 0, 0.4999], ["Eu", "3a", 0, 0, 0.6243], ["Al", "3a", 0, 0, 0.3122], ["Al", "3a", 0, 0, 0.8126], ["Al", "9b", 0.1669, 0.8331, 0.396], ["Al", "9b", 0.1665, 0.8335, 0.8955]], "relaxed_in": "r²SCAN", "starting_structure": "a guess, made by putting other elements into another crystal's structure, and relaxing or resizing it with learned potentials"}, "ground_state": {"method": "r²SCAN", "program": "our DFT code", "energy_above_hull_meV_per_atom": 0, "magnetic_order": "ferrimagnetic", "kind_of_order_is_decided_in_this_method": false}, "notes_on_the_results": {"notes": ["Within 1.5 eV of the Fermi level the density of states, per eV and atom and averaged over about 0.1 eV, is highest (6.80) at −0.40 eV. It stays above half of that from −0.53 to −0.28 eV. Within 1.5 eV of the Fermi level it is lowest (0.23) at +0.70 eV.", "The remaining notes are on the crystal's structure and ground state.", "The magnetic order is undecided, since the lowest states are too close to rank with confidence."]}, "run_times": {"this_property": ["Our DFT code, r²SCAN single point with density of states (12 atoms, 7×7×7 k-mesh, 14×14×14 k-mesh for the density of states, spin-polarised): 2.7 min on 16 vCPUs (Intel Xeon)."]}}